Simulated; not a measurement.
{"formula": "Y2PtGa10", "space_group": "I4/mmm", "property": "plasma frequency and Fermi velocity", "method": {"name": "r²SCAN", "program": "The DFT code and BoltzTraP2 26.3.1", "known_error": "In our tests on 28 metals, its plasma frequencies missed the measured ones by 13% in the median and were mostly too high, most of all in the magnets Fe and FeSn, at 1.7 and 2.6 times the measured."}, "notes": ["BoltzTraP2 interpolated the bands from 9951 irreducible k-points. The sums over the Fermi surface are at 300 K, without spin–orbit coupling. The plasma frequency is Drude's, unscreened. All electrons are taken to have one mean free path λ, which isn't calculated. Correlations that make electrons heavier are left out."], "values": {"plasma_frequency_eV": 3.7, "rms_fermi_velocity_1e5_m_per_s": 6.57, "resistivity_times_mean_free_path_1e-16_ohm_m2": 27.5, "lowest_plasma_frequency_eV": 1.84, "highest_plasma_frequency_eV": 4.34, "resistivity_times_mean_free_path_along_best_axis_1e-16_ohm_m2": 20.7, "resistivity_times_mean_free_path_along_worst_axis_1e-16_ohm_m2": 78.8}, "structure": {"cell": {"a": 4.319, "c": 26.267}, "sites": [["Y", "4e", 0, 0, 0.1398], ["Pt", "2a", 0, 0, 0], ["Ga", "4d", 0, 0.5, 0.25], ["Ga", "4e", 0, 0, 0.3032], ["Ga", "4e", 0, 0, 0.3939], ["Ga", "8g", 0, 0.5, 0.0519]], "relaxed_in": "r²SCAN", "starting_structure": "a guess, made by putting other elements into a known structure and scaling its cell"}, "ground_state": {"method": "r²SCAN", "program": "dft", "energy_above_hull_meV_per_atom": 33, "magnetic_order": "none"}, "notes_on_the_results": {"notes": ["The plasma frequency is 4.34 eV in the ab plane and 1.84 along c, with a root mean square of 3.70. On their own k-mesh, these sums have 0.23 states per eV and atom at the Fermi level.", "The resistivity times λ is 20.7 × 10⁻¹⁶ Ω m² in the ab plane and 78.8 along c, with a harmonic mean of 27.5."]}, "run_times": {"this_property": ["r²SCAN single point with band energies (13 atoms, 243 k-points, bands at 40 k-points): 26 s on 4 vCPUs (Intel Xeon).", "r²SCAN single point with band energies, 18 runs (13 atoms, 243 k-points): from 12 s (bands at 218 k-points) to 1.7 min (bands at 1,659 k-points) on 16 vCPUs, summing to 13 min.", "BoltzTraP2, band interpolation and Boltzmann transport, 5 runs (13 atoms, 6 bands): from 3 s (40 irreducible k-points) to 18 s (1,380 irreducible k-points) on 4 vCPUs (Intel Xeon), summing to 48 s.", "BoltzTraP2, band interpolation and Boltzmann transport, 2 runs (13 atoms, 6 bands): 61 s (3,553 irreducible k-points) and 6.2 min (9,951 irreducible k-points) on 32 vCPUs.", "Together these used 7.4 vCPU-hours."]}}